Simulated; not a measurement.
{"series": "Competing phases: perovskite CaTiO₃ with 4 M for Ca and 4 Ta for Ti in 8 formula units, with its cations in a quasi-random order, stress-free", "what_changes": "M", "about": "These values are gathered from the members' own records, and the series may have further members that aren't given here. A pair of members is compared in the methods that have both. The methods disagree on it if two put it in opposite orders, each by more than any stated margin, and it's otherwise too close to tell if one is within that margin. Signs are counted likewise. A percentage is null where the mean size is within the margin. Agreement between methods doesn't show that they're right.", "quantities": [{"quantity": "its energy over the compounds into which it could split, in meV per formula unit", "methods_and_checks": ["DFT in VASP at 0 K, in small ordered cells, from structures that the learned potential PET-MAD proposed. Each functional has its own relaxations, but for HSE06, which is on the r²SCAN+rVV10 structures. For such cells it has no check against measurements. A doped cell is one arrangement in one shape of cell, either of which can decide the sign of a change."], "members": [{"member": "K", "note": "As the cell repeats, its added K and Ta atoms form an endless network of sites under 4 Å apart. ", "r²SCAN+rVV10": 174.2, "PBEsol": 171.9, "LDA": 188.9, "HSE06": 164.5}, {"member": "Na", "note": "As the cell repeats, its added Na and Ta atoms form an endless network of sites under 4 Å apart. ", "r²SCAN+rVV10": 59.5, "PBEsol": 56.1, "LDA": 60.1, "HSE06": 50.9}], "agreement": {"margin": 1.5, "all methods": {"on_each_member's_sign": {"agree": 2, "disagree": 0}, "on_each_pair's_order": {"agree": 1, "disagree": 0}}, "PBEsol against r²SCAN+rVV10": {"on_each_member's_sign": {"agree": 2, "disagree": 0}, "on_each_pair's_order": {"agree": 1, "disagree": 0}, "mean_difference": -2.85, "mean_absolute_difference_as_percent_of_the_mean_size": 2.4, "mean_absolute_difference_in_changes_between_members_as_percent_of_their_mean_size": 1.0}, "LDA against r²SCAN+rVV10": {"on_each_member's_sign": {"agree": 2, "disagree": 0}, "on_each_pair's_order": {"agree": 1, "disagree": 0}, "mean_difference": 7.65, "mean_absolute_difference_as_percent_of_the_mean_size": 6.5, "mean_absolute_difference_in_changes_between_members_as_percent_of_their_mean_size": 12.3}, "HSE06 against r²SCAN+rVV10": {"on_each_member's_sign": {"agree": 2, "disagree": 0}, "on_each_pair's_order": {"agree": 1, "disagree": 0}, "mean_difference": -9.15, "mean_absolute_difference_as_percent_of_the_mean_size": 7.8, "mean_absolute_difference_in_changes_between_members_as_percent_of_their_mean_size": 1.0}}}]}